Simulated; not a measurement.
{"material": "P6₃22 Ni₃N(0001) on P6₃/mmc TlInS₂(0001)", "family": "metals on semiconductors and insulators", "design": {"substrate": "TlInS2", "film": "Ni3N", "fit": 1}, "method": "One abrupt interface between two stoichiometric slabs in vacuum, at 0 K, with the film strained to the substrate. Indices are on the axes of each space group's standard setting. Each crystal was relaxed beforehand in r²SCAN+rVV10 in VASP. The learned potential PET-MAD ranked its faces and endings, and with D3 chose the arrangement, and but for magnetic metals and some other magnets set the film's thinning and inner displacements and each slab's far face, which DFT holds as they are. r²SCAN+rVV10 in our DFT code (PAW, 480 eV, dipole correction) relaxed up to 6 Å on each side of the interface, and the same atoms of each slab alone, for up to three pairs of endings. The values are those of the pair with the highest work of separation less the cost of its two cuts, which is the potential's less what the bare slabs gain in DFT. Band edges are those of the unstrained bulk crystals in HSE06, plus any spin–orbit shift from r²SCAN in VASP, lined up by the atoms' potentials in each slab's middle, and followed to the interface along any field there.", "check_against_measurements": {"summary": "The barriers were compared with published measurements on 249 pairs, whatever face was measured and with a pair's two barriers related by its measured gap, and were 0.45 eV off for electrons and 0.53 for holes (root mean square), with the largest misses on wide gaps. Their differences between two substrates under one metal beat predicting none, though for electrons only narrowly without the gaps of over 5 eV, but those between two metals on one substrate didn't: they were 0.44 eV off against 0.38, though 70% of those measured at 0.2 eV or more had the right sign. The works were compared with those of 62 pairs, mostly from liquid drops on ceramics or glass and then raised by 28% (the median by which the solid metals' calculated surface energies exceed their liquids' measured surface tensions), and were 0.76 J/m² too high on average, most of all on nitrides, SiC and diamond, and their differences were worse than predicting none (1.04 against 0.54 J/m²). The dipole is unchecked. Where two metals' barriers were calculated to differ by 0.65 eV or more, the measured difference was typically a third of that, so a ranking of metals is the calculation's, and may not hold in real contacts. The 25 electron barriers that were calculated at 0.6 eV or less, with 1.5 eV or more for holes, were 0.5 eV too low on average. About a fifth of the library was added after this comparison: most of its magnets, ordered alloys and semimetals, every crystal of over 24 atoms, and those with Pr, Nd or a noble gas. Eleven electron barriers with those metals, seven of them Cr's, were then 0.77 eV off, or 0.43 without Cr on BN, which was 2.2 eV too low. Three more were stopped unfinished.", "properties": {"electron barrier": {"bar": "missed, with an error in a change of substrate of 0.63 eV, against a bar of 0.40 and 1.31 for predicting no change", "least_change_taken_as_resolved": "0.65 eV"}, "hole barrier": {"bar": "missed, with an error in a change of substrate of 0.80 eV, against a bar of 0.40 and 1.71 for predicting no change", "least_change_taken_as_resolved": "0.8 eV"}}, "failed": {"a barrier's change between two metals on one substrate": "an error of 0.44 eV, against a bar of 0.40 and 0.38 for predicting no change", "work of separation": "an error in a change of 1.04 J/m², against a bar of 0.45 and 0.54 for predicting no change"}}, "known_limit": "Against measurements of liquid metals on crystals with a gap, this method's works of separation did worse than predicting no change. They are those of ideal, clean faces, and can be many times the measured ones, above all on diamond, SiC and nitrides.", "warnings": ["Spin–orbit coupling may close or invert TlInS₂'s gap, which these edges don't allow for, so they may be out by a few tenths of an eV.", "Nothing tests how far the two crystals would react in time, or whether this interface could be grown. Other faces, endings or oxygen contents can give very different values."], "caution": "Some of these results are doubtful; see the notes after them.", "substrate": {"formula": "TlInS2", "space_group": "P6_3/mmc", "lattice_lengths_A": [3.842, 3.842, 14.867], "face": "(0001)", "cells_in_the_ending": 2, "outer_planes_before_relaxing": "Tl, S₂ at 2.3 Å", "on_the_relaxed_bare_face": "each element's outermost atom lies at a depth of 0.0 Å for Tl, 1.9 Å for S and 3.3 Å for In", "hse06_gap_eV": 0.78, "r2scan_rvv10_gap_without_spin_orbit_coupling_eV": 0.55, "spin_orbit_coupling_included": true, "bare_ionisation_energy_eV": 4.32, "bare_electron_affinity_eV": 3.54}, "film": {"formula": "Ni3N", "space_group": "P6_322", "lattice_lengths_A": [4.57, 4.57, 4.228], "face": "(0001)", "cells_in_the_ending": 1, "outer_planes_before_relaxing": "Ni₃, N at 1.1 Å, Ni₃ at 2.1 Å", "on_the_relaxed_bare_face": "each element's outermost atom lies at a depth of 0.0 Å for Ni and 0.9 Å for N", "note": "The lattice lengths are the unstrained crystal's, and the bare levels the strained film's.", "bare_work_function_eV": 5.44}, "fit": "3 cells of Ni₃N(0001) on 4 of TlInS₂(0001), with [10-10] along [11-20], in 51.1 Å² and 120 atoms; the film is strained by −2.9% and −2.9% in the plane and +3.8% along its normal", "values": {"electron_barrier_eV": 0.04, "hole_barrier_eV": 0.74, "work_of_separation_J_per_m2": 0.98, "shortest_distance_across_A": 2.56, "interface_dipole_eV": 1.86}, "standard_errors": {"electron_barrier_eV": 0.2, "hole_barrier_eV": 0.2, "interface_dipole_eV": 0.2}, "definitions": {"electron_barrier_eV": "The substrate's conduction edge less the Fermi level.", "hole_barrier_eV": "The Fermi level less the substrate's valence edge.", "work_of_separation_J_per_m2": "The energy to part the interface into two relaxed slabs, with the film still strained.", "shortest_distance_across_A": "The shortest distance between an atom of the substrate and one of the film.", "interface_dipole_eV": "How far joining raises the film's levels against the substrate's, from where a common vacuum level puts them.", "standard_errors": "Rough allowances for tied endings, a field in a slab, charge in r²SCAN's bands or a semimetal's gap on the k-mesh. They aren't statistical, and leave out the method's own error."}, "search": ["the learned potential PET-MAD, with D3's dispersion, relaxed 32 placings of 2 pairs of endings, and has a work of separation of 0.93 J/m² for this one", "TlInS₂(0001) is made neutral by a partly filled outer plane, and ends, before relaxing and in 2 cells of its face, in Tl, S₂ at 2.3 Å", "Ni₃N ends, before relaxing and in one cell of its face, in Ni₃, N at 1.1 Å, Ni₃ at 2.1 Å", "Ni₃N is chiral, and the search may have laid it in either hand"], "other_endings": ["in the same DFT with Ni₃N ending in N, Ni₃ at 1.1 Å, N at 2.1 Å, which ranks 0.57 J/m² behind: electron barrier 0.76 eV, hole barrier 0.02 eV, dipole +1.46 eV and work of separation 0.40 J/m², with a bare work function of 5.75 eV for Ni₃N and N–Tl nearest across (its joined cell's furthest atom, of Tl, moved 0.42 Å; less sure, for charge in r²SCAN's own bands)"], "bonding": "shortest distance across 2.56 Å (Ni–Tl, the film's atom first); contacts within 1.17 times their covalent radii and 0.7 Å of both atoms' shortest: Ni–Tl 11.7 per nm² at 2.56–2.88 Å", "structure": {"cell_A": [[-7.684, 0.0, 0.0], [3.842, -6.655, 0.0], [0.0, 0.0, 50.4]], "symbols": "Tl S S In In S S Tl Tl S S In In S S Tl Tl S S In In S S Tl Tl S S In In S S Tl Tl S S In In S S Tl Tl S S In In S S Tl N Ni Ni Ni N Ni Ni Ni N Ni Ni Ni N Ni Ni Ni N Ni Ni Ni N Ni Ni Ni N Ni Ni Ni N Ni Ni Ni N Ni Ni Ni N Ni Ni Ni N Ni Ni Ni N Ni Ni Ni N Ni Ni Ni N Ni Ni Ni N Ni Ni Ni N Ni Ni Ni N Ni Ni Ni N Ni Ni Ni", "substrate_atoms": 48, "positions_from_the_learned_potential_A": [[-1.89, -5.52, 7.45], [-1.94, -1.12, 9.42], [-3.83, -4.43, 9.38], [1.9, -3.34, 10.84], [-1.9, -3.32, 10.84], [0.02, -2.21, 12.29], [-1.94, -5.56, 12.28], [-1.92, -1.11, 14.56], [-3.84, -4.44, 14.56], [0.0, -2.22, 16.83], [-1.92, -5.55, 16.83], [-5.76, -3.33, 18.28], [-1.92, -3.33, 18.28], [-1.92, -1.11, 19.72], [-3.84, -4.44, 19.72], [0.0, -2.22, 21.99], [-1.92, -5.55, 21.99], [-1.94, -1.11, 24.31], [-3.85, -4.43, 24.27], [1.91, -3.33, 25.72], [-1.95, -3.34, 25.69], [0.0, -2.2, 27.15], [-1.96, -5.56, 27.21], [-3.85, -4.42, 28.94], [-3.81, -2.2, 7.45], [-0.02, -4.44, 9.42], [-5.75, -1.1, 9.38], [-0.02, -0.01, 10.84], [0.02, -6.64, 10.84], [1.94, -5.53, 12.29], [-3.86, -2.23, 12.28], [0.0, -4.44, 14.56], [-5.76, -1.11, 14.56], [1.92, -5.55, 16.83], [-3.84, -2.22, 16.83], [0.0, 0.0, 18.28], [-3.84, 0.0, 18.28], [0.0, -4.44, 19.72], [-5.76, -1.11, 19.72], [1.92, -5.55, 21.99], [-3.84, -2.22, 21.99], [-0.02, -4.44, 24.31], [-5.76, -1.09, 24.3], [3.82, -6.65, 25.73], [0.01, -6.64, 25.72], [1.96, -5.51, 27.18], [-3.88, -2.2, 27.2], [-5.97, -1.25, 28.95], [1.64, -6.01, 42.95], [-6.01, -0.11, 41.99], [-3.48, -0.06, 41.99], [-0.95, -0.11, 41.99], [-3.48, -6.01, 40.91], [-2.18, -0.85, 39.78], [2.93, -5.24, 39.79], [0.33, -0.84, 39.78], [1.64, -6.01, 38.7], [-6.02, -0.08, 37.61], [-3.51, -0.08, 37.61], [-0.92, -0.12, 37.61], [-3.48, -6.01, 36.51], [-2.18, -0.85, 35.42], [2.92, -5.24, 35.43], [0.33, -0.85, 35.43], [1.63, -6.0, 34.34], [-6.02, -0.07, 33.27], [-3.51, -0.08, 33.25], [-0.92, -0.12, 33.27], [-3.47, -6.0, 32.12], [-2.15, -0.81, 31.14], [2.84, -5.25, 31.19], [0.33, -0.89, 31.17], [-2.2, -3.79, 42.95], [1.67, -4.55, 41.99], [-3.48, -4.49, 41.99], [-0.95, -4.55, 41.99], [0.36, -3.79, 40.91], [-2.18, -5.29, 39.78], [-0.91, -3.02, 39.79], [0.33, -5.28, 39.78], [-2.2, -3.79, 38.7], [1.66, -4.51, 37.61], [-3.51, -4.52, 37.61], [-0.92, -4.56, 37.61], [0.36, -3.79, 36.51], [-2.17, -5.28, 35.43], [-0.92, -3.02, 35.43], [0.33, -5.28, 35.43], [-2.19, -3.79, 34.34], [1.65, -4.51, 33.25], [-3.51, -4.52, 33.28], [-0.92, -4.55, 33.24], [0.35, -3.79, 32.05], [-2.16, -5.25, 31.13], [-0.97, -3.01, 31.11], [0.34, -5.33, 31.12], [-6.04, -1.57, 42.95], [-2.17, -2.33, 41.99], [0.36, -2.28, 41.99], [-4.79, -2.33, 41.99], [-3.48, -1.57, 40.91], [1.66, -3.07, 39.78], [-4.75, -0.81, 39.79], [-3.51, -3.06, 39.78], [-6.04, -1.57, 38.7], [-2.18, -2.3, 37.61], [0.33, -2.3, 37.61], [-4.76, -2.34, 37.61], [-3.48, -1.57, 36.51], [1.67, -3.07, 35.43], [-4.76, -0.8, 35.43], [-3.51, -3.07, 35.43], [-6.04, -1.58, 34.33], [-2.17, -2.3, 33.25], [0.34, -2.32, 33.26], [-4.75, -2.34, 33.25], [-3.46, -1.57, 32.1], [1.68, -3.03, 31.11], [-4.8, -0.79, 31.15], [-3.49, -3.09, 31.13]], "relaxed_positions_A": [[-1.89, -5.52, 7.45], [-1.94, -1.12, 9.42], [-3.83, -4.43, 9.38], [1.9, -3.34, 10.84], [-1.9, -3.32, 10.84], [0.02, -2.21, 12.29], [-1.94, -5.56, 12.28], [-1.92, -1.11, 14.56], [-3.84, -4.44, 14.56], [0.0, -2.22, 16.83], [-1.92, -5.55, 16.83], [-5.76, -3.33, 18.28], [-1.92, -3.33, 18.28], [-1.92, -1.11, 19.72], [-3.84, -4.44, 19.72], [0.0, -2.22, 21.99], [-1.92, -5.55, 21.99], [-1.95, -1.12, 24.27], [-3.85, -4.43, 24.22], [1.9, -3.33, 25.69], [-1.95, -3.34, 25.67], [-0.0, -2.21, 27.1], [-1.97, -5.56, 27.17], [-3.84, -4.41, 28.96], [-3.81, -2.2, 7.45], [-0.02, -4.44, 9.42], [-5.75, -1.1, 9.38], [-0.02, -0.01, 10.84], [0.02, -6.64, 10.84], [1.94, -5.53, 12.29], [-3.86, -2.23, 12.28], [0.0, -4.44, 14.56], [-5.76, -1.11, 14.56], [1.92, -5.55, 16.83], [-3.84, -2.22, 16.83], [0.0, 0.0, 18.28], [-3.84, 0.0, 18.28], [0.0, -4.44, 19.72], [-5.76, -1.11, 19.72], [1.92, -5.55, 21.99], [-3.84, -2.22, 21.99], [-0.03, -4.44, 24.27], [-5.75, -1.09, 24.25], [3.82, -6.65, 25.69], [0.01, -6.64, 25.71], [1.96, -5.51, 27.14], [-3.89, -2.22, 27.16], [-6.0, -1.29, 28.97], [1.65, -6.0, 42.99], [-6.01, -0.11, 42.02], [-3.47, -0.05, 42.02], [-0.94, -0.11, 42.02], [-3.47, -6.0, 40.94], [-2.17, -0.85, 39.82], [2.94, -5.24, 39.82], [0.34, -0.84, 39.82], [1.65, -6.0, 38.73], [-6.01, -0.07, 37.64], [-3.5, -0.08, 37.64], [-0.91, -0.12, 37.64], [-3.47, -6.0, 36.54], [-2.17, -0.84, 35.45], [2.93, -5.24, 35.46], [0.34, -0.84, 35.45], [1.64, -6.0, 34.36], [-6.02, -0.07, 33.29], [-3.5, -0.09, 33.29], [-0.91, -0.12, 33.29], [-3.47, -6.0, 32.12], [-2.15, -0.81, 31.15], [2.85, -5.27, 31.2], [0.34, -0.89, 31.2], [-2.19, -3.79, 42.99], [1.68, -4.54, 42.02], [-3.47, -4.49, 42.02], [-0.94, -4.54, 42.02], [0.37, -3.79, 40.94], [-2.17, -5.29, 39.82], [-0.9, -3.02, 39.82], [0.34, -5.27, 39.82], [-2.19, -3.79, 38.73], [1.67, -4.51, 37.64], [-3.5, -4.51, 37.64], [-0.91, -4.56, 37.64], [0.37, -3.79, 36.54], [-2.17, -5.28, 35.46], [-0.91, -3.02, 35.45], [0.34, -5.28, 35.46], [-2.19, -3.79, 34.36], [1.65, -4.5, 33.29], [-3.5, -4.53, 33.3], [-0.91, -4.55, 33.27], [0.36, -3.8, 32.05], [-2.16, -5.25, 31.14], [-0.96, -3.02, 31.15], [0.35, -5.34, 31.16], [-6.04, -1.57, 42.99], [-2.16, -2.33, 42.02], [0.37, -2.27, 42.02], [-4.78, -2.32, 42.02], [-3.47, -1.57, 40.94], [1.67, -3.07, 39.82], [-4.75, -0.8, 39.82], [-3.5, -3.05, 39.82], [-6.04, -1.57, 38.73], [-2.17, -2.29, 37.64], [0.34, -2.3, 37.64], [-4.75, -2.34, 37.64], [-3.47, -1.57, 36.54], [1.67, -3.06, 35.45], [-4.76, -0.81, 35.46], [-3.5, -3.06, 35.45], [-6.04, -1.58, 34.35], [-2.17, -2.29, 33.28], [0.35, -2.32, 33.28], [-4.75, -2.33, 33.28], [-3.45, -1.56, 32.1], [1.69, -3.04, 31.13], [-4.79, -0.8, 31.18], [-3.47, -3.09, 31.17]], "largest_force_eV_per_A": 0.037}, "notes_on_the_results": {"warnings": ["TlInS₂'s bare levels, and so the dipole, are those of its partly filled plane, and may be far from a real surface's. So may the line-up, where the crystals hardly bond.", "The Fermi level has reached r²SCAN's own conduction band, whose carriers hold it back, so the barriers are less sure. The edges are read just behind the relaxed atoms."]}, "run_times": ["structure search with the learned potential PET-MAD and D3 (120 atoms): 259 s on 16 vCPUs (AMD EPYC).", "r²SCAN+rVV10 potentials and edges of a bulk crystal in our DFT code (8 atoms): 5 s on 16 vCPUs (AMD EPYC).", "HSE06 band edges of a bulk crystal in our DFT code (8 atoms): 12 s on 16 vCPUs (AMD EPYC).", "r²SCAN+rVV10 relaxation of a slab in our DFT code, 5 runs (48 to 120 atoms): 59 to 751 s each on 16 vCPUs (AMD EPYC, Intel Xeon).", "r²SCAN+rVV10 single point of a slab in our DFT code, 2 runs (120 atoms): 192 to 318 s each on 60 vCPUs (AMD EPYC, Intel Xeon).", "r²SCAN+rVV10 single point of a slab in our DFT code, 3 runs (48 to 72 atoms): 56 to 214 s each on 16 vCPUs (AMD EPYC)."]}